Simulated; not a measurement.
{"formula": "Ti2Rh5Au", "space_group": "Pbam", "property": "orbital make-up of the electronic states", "method": {"name": "r²SCAN, with Löwdin's projections of the states", "program": "our DFT code", "known_error": "In our tests on 61 crystals, our DFT code and VASP agreed within 0.05 eV on a centre and 1 point on a share nine times in ten, but another choice of orbitals often changes a share by 10 to 60% of itself, and typically moves a centre by 0.1 eV, or by 0.3 for an early metal's d and 0.7 for a metal's p."}, "notes": ["Our DFT code projects the states on free atoms' orbitals, made orthogonal by Löwdin's method, and our own script averages over energy, so counts and shares are approximate.", "A shell's centre is the mean energy of the middle 80% of its filled states, over all its element's atoms, and its marks are the means around their 10% and 90% points. Its count includes its share of the bonds, so a formally empty shell has one too.", "Energies are from the Fermi level, and states are counted down to −12 eV, or −17 for Ti 3d. A shell may have gaps between its marks, so its centre is a mean and needn't be a level. Weight in a distant band can pull a mark far out, and the centre too.", "Densities of states are of both spins, and are converged to about 5%, except beside narrow peaks and in dips. Those at the Fermi level are averaged over about 0.1 eV, so beside a steep edge they take in its tail.", "The rest of the states lies in shells that aren't named, such as most elements' outer s, or in no orbital, as between the atoms. Most metals' empty p shells aren't projected on, so their neighbours' counts and shares take in part of that weight.", "These states are calculated without spin–orbit coupling, which would split Au 5d."], "values": {"filled_shells": {"Ti 3d": {"electrons_per_atom": 2.8, "centre_eV": -2.43, "lower_mark_eV": -5.2, "upper_mark_eV": -0.4}, "Rh 4d": {"electrons_per_atom": 8.2, "centre_eV": -2.8, "lower_mark_eV": -5.0, "upper_mark_eV": -0.9}, "Au 5d": {"electrons_per_atom": 9.5, "centre_eV": -5.37, "lower_mark_eV": -6.2, "upper_mark_eV": -2.6}}, "states_at_the_fermi_level_per_eV_per_atom": 0.65, "mean_states_per_eV_per_atom_in_ranges_from_the_fermi_level": {"−1.5 to 0 eV": 1.07, "−0.3 to 0 eV": 0.69, "0 to 0.3 eV": 0.67, "0 to 1.5 eV": 0.65}, "shares_at_the_fermi_level_percent": {"Rh 4d": 65, "Ti 3d": 16, "Au 5d": 4, "the rest": 15}, "states_at_the_fermi_level_per_eV_per_atom_of_its_element": {"Ti 3d": 0.42, "Rh 4d": 0.68, "Au 5d": 0.2}}, "structure": {"cell": {"a": 5.435, "b": 10.884, "c": 3.881}, "sites": [["Ti", "4g", 0.2304, 0.1318, 0], ["Rh", "2b", 0, 0, 0.5], ["Rh", "4g", 0.2485, 0.3724, 0], ["Rh", "4h", 0.0051, 0.7534, 0.5], ["Au", "2d", 0, 0.5, 0.5]], "relaxed_in": "r²SCAN", "starting_structure": "a guess, made by putting other elements into another crystal's structure, and relaxing or resizing it with learned potentials"}, "ground_state": {"method": "r²SCAN", "program": "our DFT code", "energy_above_hull_meV_per_atom": 0, "magnetic_order": "none"}, "notes_on_the_results": {"notes": ["Within 1.5 eV of the Fermi level the density of states, per eV and atom and averaged over about 0.1 eV, is highest (1.93) at the upper end of that range. Within 1.5 eV of the Fermi level it is lowest (0.16) at +0.95 eV."]}, "run_times": {"this_property": ["Our DFT code, r²SCAN single point with density of states (16 atoms, 252 k-points, 1,224-point k-mesh for the density of states): 52 s on 16 vCPUs (AMD EPYC)."]}}